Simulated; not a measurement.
{"formula": "Cs5S3", "space_group": "I4/m", "property": "band gap", "method": {"name": "HSE06, without phonons or spin–orbit coupling, but for the values that name the coupling", "program": "dft", "known_error": "In our tests on 150 semiconductors to which it gave 1 to 4 eV, HSE06 missed the measured gap by 0.3 eV on average, and was up to about 1 eV too narrow in ionic ones."}, "notes": ["HSE06's band edges were sought on its k-mesh, at points where the ground state's bands lie at or near their edges, and where its own levels pointed to a narrower gap. So a place that symmetry doesn't fix is usually taken from those bands, and is only rough.", "Coordinates of k are in the reciprocal axes of the conventional cell."], "structure": {"cell": {"a": 13.397, "c": 6.61}, "sites": [["Cs", "4d", 0, 0.5, 0.25], ["Cs", "8h", 0.0843, 0.2069, 0], ["Cs", "8h", 0.2713, 0.4088, 0], ["S", "4e", 0, 0, 0.3391], ["S", "8h", 0.1537, 0.6588, 0]], "relaxed_in": "r²SCAN+rVV10", "starting_structure": "a guess, made by putting other elements into another crystal's structure, and relaxing or resizing it with learned potentials"}, "values": {"band_gap_eV": 2.42, "gap_type": "indirect, but nearly direct", "valence_top_at": "near k = (1, 0, 0.37)", "conduction_bottom_at": "zone-boundary point k = (0.5, 0.5, 0.5)", "least_direct_gap_eV": 2.43, "least_direct_gap_at": "near k = (0, 0, 0.51)", "band_gap_with_spin_orbit_eV": 2.42}, "ground_state": {"method": "r²SCAN+rVV10", "program": "dft", "energy_above_hull_meV_per_atom": 12, "band_gap_eV": 1.61, "magnetic_order": "none"}, "notes_on_the_results": {"notes": ["Spin–orbit coupling doesn't change the gap in r²SCAN on this structure, and so is taken not to change HSE06's."]}, "run_times": {"this_property": ["HSE06 single point with band energies (16 atoms, 24 k-points, bands at 3 k-points): 36 s on 32 vCPUs (Intel Xeon).", "r²SCAN single point, 2 runs (16 atoms): 20 s (24 k-points) and 21 s (81 k-points) on 4 vCPUs (Intel Xeon).", "r²SCAN single point with band energies, 2 runs (16 atoms, 24 k-points): 12 s (bands at 31 k-points) and 14 s (bands at 40 k-points) on 16 vCPUs (Intel Xeon).", "r²SCAN+SOC single point with band energies (16 atoms, 24 k-points, with a search for the band edges over many further k-points): 18 s on 16 vCPUs (AMD EPYC).", "Together these used 34 vCPU-minutes.", "Of these, the runs added for a study of the band edges with spin–orbit coupling (methods run: r²SCAN, r²SCAN+SOC) used 14 vCPU-minutes.", "A calculation may also rest on runs that weren't added for it."]}}